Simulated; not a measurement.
{"formula": "CaLaPtSi3", "space_group": "Fmmm", "property": "orbital make-up of the electronic states", "method": {"name": "r²SCAN, with Löwdin's projections of the states", "program": "our DFT code", "known_error": "In our tests on 61 crystals, our DFT code and VASP agreed within 0.05 eV on a centre and 1 point on a share nine times in ten, but another choice of orbitals often changes a share by 10 to 60% of itself, and typically moves a centre by 0.1 eV, or by 0.3 for an early metal's d and 0.7 for a metal's p."}, "notes": ["Our DFT code projects the states on free atoms' orbitals, made orthogonal by Löwdin's method, and our own script averages over energy, so counts and shares are approximate.", "A shell's centre is the mean energy of the middle 80% of its filled states, over all its element's atoms, and its marks are the means around their 10% and 90% points. Its count includes its share of the bonds, so a formally empty shell has one too.", "Energies are from the Fermi level, and states are counted down to −12 eV, or −17 for La 5d and Si 3p. A shell may have gaps between its marks, so its centre is a mean and needn't be a level. Weight in a distant band can pull a mark far out, and the centre too.", "Densities of states are of both spins, and are converged to about 5%, except beside narrow peaks and in dips. Those at the Fermi level are averaged over about 0.1 eV, so beside a steep edge they take in its tail.", "The rest of the states lies in shells that aren't named, such as most elements' outer s, or in no orbital, as between the atoms. Most metals' empty p shells aren't projected on, so their neighbours' counts and shares take in part of that weight.", "The empty d shell of Ca is projected on for the shares, and not for the counts.", "The d shells of Ca and La are wide enough to take in part of the neighbours' states, so their weight in the filled states and at the Fermi level can be too high.", "The f shell of La is empty in the free atom, so its count is mixed in from other states, and its weight in the filled states and at the Fermi level depends much on the projection.", "These states are calculated without spin–orbit coupling, which would split Pt 5d."], "values": {"filled_shells": {"La 5d": {"electrons_per_atom": 2.2, "centre_eV": -2.59, "lower_mark_eV": -8.0, "upper_mark_eV": -0.5}, "La 4f": {"electrons_per_atom": 0.2, "centre_eV": -1.86, "lower_mark_eV": -5.4, "upper_mark_eV": -0.3}, "Pt 5d": {"electrons_per_atom": 9.1, "centre_eV": -3.69, "lower_mark_eV": -5.3, "upper_mark_eV": -1.8}, "Si 3p": {"electrons_per_atom": 3.1, "centre_eV": -3.14, "lower_mark_eV": -7.1, "upper_mark_eV": -0.8}}, "states_at_the_fermi_level_per_eV_per_atom": 0.2, "mean_states_per_eV_per_atom_in_ranges_from_the_fermi_level": {"−1.5 to 0 eV": 0.49, "−0.3 to 0 eV": 0.26, "0 to 0.3 eV": 0.17, "0 to 1.5 eV": 0.32}, "shares_at_the_fermi_level_percent": {"Si 3p": 39, "La 5d": 25, "Ca 3d": 14, "Pt 5d": 7, "La 4f": 4, "the rest": 12}, "states_at_the_fermi_level_per_eV_per_atom_of_its_element": {"Ca 3d": 0.16, "La 5d": 0.29, "La 4f": 0.047, "Pt 5d": 0.084, "Si 3p": 0.15}}, "structure": {"cell": {"a": 8.264, "b": 8.772, "c": 14.17}, "sites": [["Ca", "8f", 0.25, 0.25, 0.25], ["La", "8h", 0, 0.2522, 0], ["Pt", "8i", 0, 0, 0.1653], ["Si", "8i", 0, 0, 0.3317], ["Si", "16n", 0.2481, 0, 0.4156]], "relaxed_in": "r²SCAN", "starting_structure": "a guess, made by putting other elements into another crystal's structure, and relaxing or resizing it with learned potentials"}, "ground_state": {"method": "r²SCAN", "program": "our DFT code", "energy_above_hull_meV_per_atom": 0, "magnetic_order": "none"}, "notes_on_the_results": {"notes": ["Within 1.5 eV of the Fermi level the density of states, per eV and atom and averaged over about 0.1 eV, is highest (0.68) at the lower end of that range. Within 1.5 eV of the Fermi level it is lowest (0.16) at +0.10 eV."]}, "run_times": {"this_property": ["Our DFT code, r²SCAN single point with density of states, 2 runs (12 atoms, 7×7×7 k-mesh, 12×12×12 k-mesh for the density of states): 35 to 43 s each on 16 vCPUs (AMD EPYC).", "Of these, the runs added for the analysis of the shells (methods run: r²SCAN) used 9.3 vCPU-minutes.", "Of these, the runs added for the analysis of the Fermi level (methods run: r²SCAN) used 11 vCPU-minutes.", "A calculation may also rest on runs that weren't added for it."]}}